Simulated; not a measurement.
{"property": "nucleation of a metal on a surface: a small cluster, flat against heaped", "metal": "Ag", "atoms": 3, "substrate": "bare Ge(100), with buckled dimers (p(2×2))", "series": ["Ag clusters on bare Ge(100), with buckled dimers (p(2×2)), by the number of atoms", "Clusters of 3 atoms on bare Ge(100), with buckled dimers (p(2×2)), by the metal", "Clusters of 3 Ag atoms, by the substrate"], "slab": "The slab was cut from the bulk crystal, with 7 atomic layers and an H-capped back. The lowest 2 layers and their H are held. Its cell has 72 atoms. The p(2×2) buckling stands in for the real face's closely related c(4×2).", "method": "Plane-wave PAW DFT, with a dipole correction, a 2×2 k-mesh shifted off Γ and 0.03 eV of Gaussian smearing, from which the energies are extrapolated to none. r²SCAN+rVV10 (cutoff 510 eV) chose the structures. PBEsol (510 eV) and rev-vdW-DF2 (510 eV) relaxed those again wherever they give a value, with no wider search. All are on r²SCAN+rVV10's lattice. In the DFT code each final energy had a search for lower electronic states with collinear spins, which doesn't try every magnetic order. There is no spin–orbit, zero-point or thermal term, and no vibrations were calculated. The free atom is in each method's lowest state, which needn't be the real atom's.", "search": "The learned potentials PET-MAD-S v1.6.0 and PET-OMat-S v1.0.0 (with D3) and a third one relaxed 390 random, grown and altered starts, and any that split or came within 4.3 Å of its periodic image was dropped. r²SCAN+rVV10 at 450 eV on a 1×1 k-mesh shifted off Γ began to relax 18 of their low structures, and went on with 9, of which 3 had the full settings. A potential also chose some of the relaxations' steps, but every structure here ends on DFT's own forces (at most 0.06 eV/Å, or 0.08 in the other relaxed methods). In PBEsol and rev-vdW-DF2 the lone adatom is a lower one, at another site or spin than the one that is printed, from a separate search for its diffusion in the same cell. The clusters had no such search, so that is left out of the agreement on the binding's sign.", "definitions": "A cluster is heaped if an atom sits on top of others, or stands over 1.2 Å above one and clearly further from the slab, so an upright one counts. Any other is called flat, and can be tilted, puckered or even three-dimensional. Either may be a saddle. One under which a bond of the slab has parted counts apart, as reacted. Reactions, alloying and defects weren't searched for. But for their difference, the energies are of the lower of flat and heaped, and a positive binding is a gain.", "known_errors": "This method missed our own marks against measurements. In r²SCAN+rVV10, dimers' binding on metals had a median error of 47% (0.09 eV; always guessing the measured median gives 34%), too strong in 6 of 14, with the right sign in 10 of 11 changes over 0.1 eV. Lone atoms' binding, nearly all on metals, had a median error of 26% (0.53 eV; always guessing the measured median gives 15%), too strong in 21 of 26, with the right sign in 48 of 62 changes over 0.1 eV. Whether the flat cluster of six is the lower gave the observed wetting in 50 of 59 pairs, and wrongly said 'wets' in 9 and 'does not wet' in 0, while guessing that metals alone are wetted gets 50. No nitride, silica or passivated face was among these. A search of twice the effort from another seed, on 25 random pairs of this sort, ended over 0.1 eV lower for 8 of 129 structures and as much higher for 1 (by at most 1.2 eV, or 11% of that one's binding against free atoms). It found 6 forms that the first hadn't, and missed 3. With a denser mesh (and a metal one layer thicker) or a wider sheet, the binding per atom of 12 clusters of four against free atoms moved by at most 0.09 eV (2%). Heaped less flat moved by at most 0.11 eV (10% of its mean size), but for one case whose new search missed the lowest heap, by 2.0 eV.", "doubts": ["Some of these results are doubtful; see the notes after them."], "note": "Its heaped form reaches 1.2 Å deeper than the flat one, into the surface or a hollow of it, and so isn't a mound on top.", "energies_eV": {"heaped less flat, for the whole cluster (positive if flat is lower)": {"r²SCAN+rVV10": 0.76, "PBEsol": 0.7, "rev-vdW-DF2": 0.81}, "binding per atom, against lone adatoms": {"r²SCAN+rVV10": 0.28, "PBEsol": 0.18, "rev-vdW-DF2": 0.18}, "binding of the last atom, against a lone adatom": {"r²SCAN+rVV10": 0.37, "PBEsol": 0.24, "rev-vdW-DF2": 0.35}, "energy per atom over the bulk metal": {"r²SCAN+rVV10": 0.58, "PBEsol": 0.58, "rev-vdW-DF2": 0.46}, "binding per atom, against free atoms": {"r²SCAN+rVV10": 2.59, "PBEsol": 2.51, "rev-vdW-DF2": 2.3}}, "agreement_on_the_sign": {"heaped less flat, for the whole cluster (positive if flat is lower)": "all 3 methods agree"}, "structures_in_r²SCAN+rVV10": {"surface_cell_ang": [[11.31, 0.0], [0.0, 11.31]], "flat": {"shape": "planar", "raised_atoms": 0, "distances_between_neighbours_ang": [2.74, 2.76, 2.88], "each_atom's_nearest_in_the_slab_ang": ["Ge 2.65, Ge 2.65", "Ge 2.56, Ge 2.77", "Ge 2.56, Ge 2.76"], "heights_over_the_clean_slab's_highest_atom_but_H_ang": [0.5, 1.2, 1.17], "largest_move_of_a_slab_atom_but_H_ang": 1.03, "bader_charge_e": 0.18, "atoms'_Hirshfeld_moments_muB": [0.0, 0.0, 0.0], "moment_of_the_cell_muB": 1.0, "highest_filled_and_lowest_empty_level_on_the_mesh_from_the_vacuum_eV": [-4.78, -4.2], "binding_within_the_cluster_lifted_off_and_frozen_eV": 2.78, "binding_of_that_frozen_cluster_to_the_slab_eV": 5.0, "distance_to_its_periodic_image_ang": 8.7, "atoms_from_its_middle_ang": ["Ag 1.07 1.04 -0.46", "Ag 0.49 -1.54 0.24", "Ag -1.55 0.50 0.21"], "nearest_slab_atoms_ang": ["Ge 0.03 -3.57 -1.24", "Ge -3.60 0.03 -1.25", "Ge 2.74 -0.86 -1.21", "Ge -0.83 2.74 -1.23", "Ge 1.07 -1.86 -2.75", "Ge -1.93 1.12 -2.77"]}, "heaped": {"shape": "planar", "raised_atoms": 2, "distances_between_neighbours_ang": [2.69, 2.79, 2.84], "each_atom's_nearest_in_the_slab_ang": ["Ge 2.50", "Ge 2.65, Ge 2.89, Ge 2.96, Ge 3.01", "Ge 2.54"], "heights_over_the_clean_slab's_highest_atom_but_H_ang": [1.65, -0.67, 1.74], "largest_move_of_a_slab_atom_but_H_ang": 0.56, "bader_charge_e": 0.16, "atoms'_Hirshfeld_moments_muB": [0.0, 0.0, 0.0], "moment_of_the_cell_muB": 1.0, "highest_filled_and_lowest_empty_level_on_the_mesh_from_the_vacuum_eV": [-4.44, -3.94], "binding_within_the_cluster_lifted_off_and_frozen_eV": 2.8, "binding_of_that_frozen_cluster_to_the_slab_eV": 4.22, "distance_to_its_periodic_image_ang": 9.5, "atoms_from_its_middle_ang": ["Ag -1.03 0.91 0.74", "Ag 0.11 0.18 -1.58", "Ag 0.92 -1.09 0.84"], "nearest_slab_atoms_ang": ["Ge -2.13 2.14 -1.14", "Ge 1.84 -1.83 -1.41", "Ge 2.84 0.18 -2.55", "Ge 1.27 1.61 -3.90", "Ge -0.27 3.05 -2.56", "Ge -0.16 -2.80 -2.55", "Ge -1.57 -1.24 -3.88", "Ge -3.02 0.30 -2.57"]}}, "lone_adatom": {"binding_against_the_free_atom_eV": {"r²SCAN+rVV10": 2.31, "PBEsol": 2.33, "rev-vdW-DF2": 2.12}, "in_r²SCAN+rVV10": {"each_atom's_nearest_in_the_slab_ang": ["Ge 2.53, Ge 2.59"], "heights_over_the_clean_slab's_highest_atom_but_H_ang": [0.7], "largest_move_of_a_slab_atom_but_H_ang": 0.87, "bader_charge_e": 0.09, "atoms'_Hirshfeld_moments_muB": [0.0], "moment_of_the_cell_muB": 1.0, "highest_filled_and_lowest_empty_level_on_the_mesh_from_the_vacuum_eV": [-4.9, -4.43]}}, "free_atom's_unpaired_electrons": {"r²SCAN+rVV10": 1.0, "PBEsol": 1.0, "rev-vdW-DF2": 1.0, "HSE06+D3(BJ)": 1.0}, "bulk_metal_cohesive_energy_eV": {"r²SCAN+rVV10": 3.17, "PBEsol": 3.09, "rev-vdW-DF2": 2.77}, "clean_slab_in_r²SCAN+rVV10": {"band_edges_from_the_vacuum_on_a_2x2_mesh_through_Gamma_eV": [-4.95, -4.65]}, "other_runs": "Those of the lone adatom, the clean slab and the other references are in this pair's record of two atoms, and each smaller cluster's in its own.", "notes_on_the_results": {"doubts": ["Under the lone adatom, a slab atom over 4.5 Å away moved by 0.5 Å, so its energy may include a change of the surface itself.", "An atom of the heaped cluster of 2 lies 0.7 Å below the slab's highest atom but H, and so in the surface or a hollow of it.", "Under the flat cluster, a slab atom over 4.5 Å away moved by 1.0 Å, so its energy may include a change of the surface itself.", "Under the heaped cluster, a slab atom over 4.5 Å away moved by 0.6 Å, so its energy may include a change of the surface itself.", "An atom of the heaped cluster lies 0.7 Å below the slab's highest atom but H, and so in the surface or a hollow of it."]}, "run_times": ["relaxations with a learned potential, and not DFT, 4 runs (75 atoms): 1 to 11 s each on one shared H100.", "search for a cluster's structures on the learned potential PET-MAD-S v1.6.0 (75 atoms): 442 s on 8 vCPUs (AMD EPYC).", "search for a cluster's structures on the learned potential PET-OMat-S v1.0.0 (75 atoms): 269 s on 8 vCPUs (AMD EPYC).", "r²SCAN+rVV10 points of a first look at a cluster, in the DFT code, 8 runs (75 atoms): 125 to 325 s each on 8 vCPUs (AMD EPYC 9755, Intel Xeon).", "r²SCAN+rVV10 points of a first look at a cluster (first steps chosen on PET-MAD-S v1.6.0, corrected to them), in the DFT code, 4 runs (75 atoms): 170 to 278 s each on 8 vCPUs (AMD EPYC 9755, Intel Xeon).", "r²SCAN+rVV10 points of a first look at a cluster (first steps chosen on PET-OMat-S v1.0.0, corrected to them), in the DFT code, 6 runs (75 atoms): 154 to 484 s each on 8 vCPUs (AMD EPYC, AMD EPYC 9755, Intel Xeon).", "r²SCAN+rVV10 points that relax a cluster (first steps chosen on PET-MAD-S v1.6.0, corrected to them), in the DFT code, 2 runs (75 atoms): 188 to 648 s each on 8 vCPUs (AMD EPYC 9755, Intel Xeon).", "r²SCAN+rVV10 points that relax a cluster (first steps chosen on PET-OMat-S v1.0.0, corrected to them), in the DFT code, 4 runs (75 atoms): 296 to 1,002 s each on 8 vCPUs (AMD EPYC 9755, Intel Xeon).", "r²SCAN+rVV10 points that relax a cluster, with the search for lower states (first steps chosen on PET-OMat-S v1.0.0, corrected to them), in the DFT code (75 atoms): 393 s on 16 vCPUs (Intel Xeon).", "r²SCAN+rVV10 points that relax a cluster, with the search for lower states (first steps chosen on PET-MAD-S v1.6.0, corrected to them), in the DFT code (75 atoms): 1,080 s on 16 vCPUs (Intel Xeon Platinum 8488C).", "r²SCAN+rVV10 points that relax a cluster, with the search for lower states, in the DFT code (75 atoms): 427 s on 16 vCPUs (Intel Xeon 6975P-C).", "PBEsol points that relax a cluster, with the search for lower states (first steps chosen on PET-OMat-S v1.0.0, corrected to them), in the DFT code (75 atoms): 215 s on 16 vCPUs (Intel Xeon).", "rev-vdW-DF2 points that relax a cluster, with the search for lower states (first steps chosen on PET-OMat-S v1.0.0, corrected to them), in the DFT code (75 atoms): 396 s on 16 vCPUs (AMD EPYC).", "r²SCAN+rVV10 single points of a cluster lifted off its slab, with the search for lower states, in the DFT code, 2 runs (3 atoms): 63 to 126 s each on 8 vCPUs (AMD EPYC 9755).", "PBEsol points that relax a cluster, with the search for lower states, in the DFT code (75 atoms): 365 s on 16 vCPUs (AMD EPYC 9755).", "rev-vdW-DF2 points that relax a cluster, with the search for lower states, in the DFT code (75 atoms): 250 s on 16 vCPUs (Intel Xeon 6975P-C)."]}